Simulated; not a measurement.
{"formula": "La6CoGe2S14", "space_group": "P3", "property": "Bader charges", "method": {"name": "r²SCAN, with Bader's analysis of the density", "program": "our DFT code", "known_error": "In our tests on over 100 crystals, our DFT code's and VASP's mean charges of an element differed by 0.01 e in the median, and by about 0.3 e at most, in perchlorates, where our DFT code's match a calculation with all the electrons."}, "notes": ["Sites are numbered by element in the order of the structure's list, and are given only where an element's atoms differ by 0.05 e or more.", "A Bader charge is not an oxidation state: in a salt it's usually smaller, and in an alloy it also counts how the atoms share the space.", "Our own script averages the atoms' charges, and gives any maximum of the density on a bond between two like atoms of a non-metal or metalloid to those atoms.", "The remaining notes are on the crystal's structure and ground state.", "r²SCAN can choose the wrong magnetic order, or give one to a crystal that really has none."], "caution": "The crystal's structure or ground state is in some doubt; see the notes after the results.", "structure": {"cell": {"a": 10.347, "c": 5.85}, "sites": [["La", "3d", 0.1266, 0.3549, 0], ["La", "3d", 0.3555, 0.2302, 0.4986], ["Co", "1a", 0, 0, 0.7328], ["Ge", "1b", "1/3", "2/3", 0.5854], ["Ge", "1c", "2/3", "1/3", 0.0792], ["S", "1b", "1/3", "2/3", 0.2129], ["S", "1c", "2/3", "1/3", 0.7071], ["S", "3d", 0.0836, 0.2401, 0.4997], ["S", "3d", 0.1073, 0.5849, 0.7324], ["S", "3d", 0.2396, 0.1533, 0.9664], ["S", "3d", 0.5206, 0.1076, 0.2272]], "relaxed_in": "r²SCAN", "starting_structure": "a guess, made by putting other elements into another crystal's structure, and relaxing or resizing it with learned potentials"}, "values": {"mean_charges_e": {"La": 1.95, "Co": 0.97, "Ge": 1.44, "S": -1.11}, "charges_of_unlike_sites_e": {"S1": -1.06, "S2": -1.04, "S3": -1.22, "S4": -1.03, "S5": -1.21, "S6": -1.04}, "mean_basin_volumes_Å3": {"La": 20.7, "Co": 11.6, "Ge": 12.1, "S": 27.3}}, "ground_state": {"method": "r²SCAN", "program": "our DFT code", "energy_above_hull_meV_per_atom": 0, "magnetic_order": "ferromagnetic", "kind_of_order_is_decided_in_this_method": false}, "notes_on_the_results": {"notes": ["The remaining notes are on the crystal's structure and ground state.", "The magnetic order is undecided, since the lowest states are too close to rank with confidence.", "Without a U, the gap in r²SCAN of a compound with moments on an open d shell can be several times too narrow."]}, "run_times": {"this_property": ["Our DFT code, r²SCAN single point with Bader charges (23 atoms, 128 k-points, spin-polarised): 84 s on 16 vCPUs (AMD EPYC)."]}}